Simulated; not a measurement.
{"material": "R-3m CuAlO₂(01-12) on I-42d AgInSe₂(110)", "family": "junctions of semiconductors and insulators", "design": {"substrate": "AgInSe2", "film": "CuAlO2", "fit": 1}, "method": "One abrupt interface between two stoichiometric slabs in vacuum, at 0 K, with the film strained to the substrate. Indices are on the axes of each space group's standard setting. Each crystal was relaxed beforehand in r²SCAN+rVV10 in VASP. The learned potential PET-MAD ranked its faces and endings, and with D3 chose the arrangement, and but for magnetic metals and some other magnets set the film's thinning and inner displacements and each slab's far face, which DFT holds as they are. r²SCAN+rVV10 in our DFT code (PAW, 480 eV, dipole correction) relaxed up to 6 Å on each side of the interface, and the same atoms of each slab alone, for up to three pairs of endings. The values are those of the pair with the highest work of separation less the cost of its two cuts, which is the potential's less what the bare slabs gain in DFT. Band edges are those of the unstrained bulk crystals in HSE06, plus any spin–orbit shift from r²SCAN in VASP, lined up by the atoms' potentials in each slab's middle, and followed to the interface along any field there.", "check_against_measurements": {"summary": "The valence offsets were compared with published measurements on 103 pairs, whatever face was measured, and the conduction offsets on 40, many of them derived from measured gaps. They were 0.91 and 0.93 eV off (root mean square). Half of the valence offsets were within 0.38 eV, but 19 missed by over 1 eV, and the worst by 3.9 eV. Sorted afterwards, those with a face that is said to be made neutral by a partly filled plane, or with a warning of a field, did no better than predicting no change, and those with a gap of over 6 eV were about 1.2 eV off. The work and the dipole are unchecked. About a fifth of the library was added after this comparison: most of its magnets, ordered alloys and semimetals, every crystal of over 24 atoms, and those with Pr, Nd or a noble gas.", "properties": {"valence offset": {"bar": "missed, with a mean error in a change of 0.92 eV, against a bar of 0.35 and 1.76 for predicting no change", "least_change_taken_as_resolved": "0.95 eV"}, "conduction offset": {"bar": "missed, with a mean error in a change of 0.70 eV, against a bar of 0.35 and 1.42 for predicting no change", "least_change_taken_as_resolved": "0.95 eV"}}}, "known_limit": "Our DFT code often warns that a k-mesh, which is shifted off Γ, lacks the crystal's symmetry. For 107 bulk crystals with that warning, the HSE06 gaps were within 0.1 eV of VASP's. Its effect on the slabs is untested.", "warnings": ["Nothing tests how far the two crystals would react in time, or whether this interface could be grown. Other faces, endings or oxygen contents can give very different values."], "substrate": {"formula": "AgInSe2", "space_group": "I-42d", "lattice_lengths_A": [6.128, 6.128, 11.779], "face": "(110)", "cells_in_the_ending": 1, "outer_planes_before_relaxing": "AgInSe₂, AgInSe₂ at 2.2 Å", "on_the_relaxed_bare_face": "each element's outermost atom lies at a depth of 0.0 Å for Se, 1.1 Å for In and 1.2 Å for Ag", "hse06_gap_eV": 0.88, "r2scan_rvv10_gap_without_spin_orbit_coupling_eV": 0.36, "spin_orbit_coupling_included": true, "bare_ionisation_energy_eV": 5.91, "bare_electron_affinity_eV": 5.03}, "film": {"formula": "CuAlO2", "space_group": "R-3m", "lattice_lengths_A": [2.834, 2.834, 16.945], "face": "(01-12)", "cells_in_the_ending": 1, "outer_planes_before_relaxing": "O, CuAl at 0.5 Å, O at 1.0 Å, O at 2.4 Å", "on_the_relaxed_bare_face": "each element's outermost atom lies at a depth of 0.0 Å for O, 0.5 Å for Cu and 0.6 Å for Al", "note": "The lattice lengths are the unstrained crystal's, and the bare levels the strained film's.", "hse06_gap_eV": 3.5, "r2scan_rvv10_gap_without_spin_orbit_coupling_eV": 2.24, "spin_orbit_coupling_included": true, "bare_ionisation_energy_eV": 5.88, "bare_electron_affinity_eV": 2.38}, "fit": "6 cells of CuAlO₂(01-12) on 2 of AgInSe₂(110), with [2-1-10] along [1-10], in 102.1 Å² and 280 atoms; the film is strained by +1.9% and +0.1% in the plane and −0.5% along its normal", "values": {"valence_offset_eV": -0.6, "conduction_offset_eV": 2.01, "work_of_separation_J_per_m2": 0.71, "shortest_distance_across_A": 2.28, "interface_dipole_eV": -0.63, "alignment": "straddling (type I), with the lower conduction edge in AgInSe₂ and the higher valence edge in AgInSe₂"}, "standard_errors": {}, "definitions": {"valence_offset_eV": "The film's valence edge less the substrate's.", "conduction_offset_eV": "The film's conduction edge less the substrate's.", "work_of_separation_J_per_m2": "The energy to part the interface into two relaxed slabs, with the film still strained.", "shortest_distance_across_A": "The shortest distance between an atom of the substrate and one of the film.", "interface_dipole_eV": "How far joining raises the film's levels against the substrate's, from where a common vacuum level puts them."}, "search": ["the learned potential PET-MAD, with D3's dispersion, relaxed 32 placings, and has a work of separation of 0.69 J/m² for this one", "AgInSe₂ ends, before relaxing and in one cell of its face, in AgInSe₂, AgInSe₂ at 2.2 Å", "CuAlO₂ ends, before relaxing and in one cell of its face, in O, CuAl at 0.5 Å, O at 1.0 Å, O at 2.4 Å"], "other_endings": [], "bonding": "shortest distance across 2.28 Å (O–In, the film's atom first); contacts within 1.17 times their covalent radii and 0.7 Å of both atoms' shortest: O–In 2.0 per nm² at 2.28–2.35 Å, Cu–In 2.0 per nm² at 2.66–2.70 Å, Cu–Ag 3.9 per nm² at 2.70–3.07 Å, Al–Se 1.0 per nm² at 2.74 Å, Cu–Se 2.0 per nm² at 2.81–2.86 Å", "structure": {"cell_A": [[5.136, 6.981, 0.0], [-9.488, 6.981, 0.0], [0.0, 0.0, 56.0]], "symbols": "Se Ag In Se Se Ag In Se Se Ag In Se Se Ag In Se Se Ag In Se Se Ag In Se Se Ag In Se Se Ag In Se Se Ag In Se Se Ag In Se Se Ag In Se Se Ag In Se Se Ag In Se Se Ag In Se Se Ag In Se Se Ag In Se Se Ag In Se Se Ag In Se Se Ag In Se Se Ag In Se Se Ag In Se Se Ag In Se O Cu Al O O Cu Al O O Cu Al O O Cu Al O O Cu Al O O Cu Al O O Cu Al O O Cu Al O O Cu Al O O Cu Al O O Cu Al O O Cu Al O O Cu Al O O Cu Al O O Cu Al O O Cu Al O O Cu Al O O Cu Al O O Cu Al O O Cu Al O O Cu Al O O Cu Al O O Cu Al O O Cu Al O O Cu Al O O Cu Al O O Cu Al O O Cu Al O O Cu Al O O Cu Al O O Cu Al O O Cu Al O O Cu Al O O Cu Al O O Cu Al O O Cu Al O O Cu Al O O Cu Al O O Cu Al O O Cu Al O O Cu Al O O Cu Al O O Cu Al O O Cu Al O O Cu Al O O Cu Al O O Cu Al O O Cu Al O", "substrate_atoms": 88, "positions_from_the_learned_potential_A": [[2.7, 6.18, 7.34], [2.33, 3.94, 8.52], [-2.65, 7.22, 8.47], [0.02, 2.69, 7.89], [-0.86, 6.19, 10.02], [-5.49, 6.79, 9.72], [-3.28, 10.59, 10.02], [-5.66, 9.51, 10.1], [0.09, 2.65, 12.15], [-2.19, 6.99, 12.17], [-6.93, 10.44, 12.17], [2.64, 6.07, 12.16], [-5.75, 9.58, 14.31], [-3.26, 10.47, 14.33], [-5.83, 6.98, 14.33], [-0.98, 6.13, 14.35], [2.68, 6.13, 16.47], [2.57, 3.49, 16.5], [-2.18, 6.98, 16.5], [0.08, 2.6, 16.52], [-1.0, 6.09, 18.64], [-5.83, 6.98, 18.66], [-3.26, 10.47, 18.66], [-5.72, 9.62, 18.69], [0.11, 2.64, 20.81], [-2.18, 6.98, 20.83], [2.57, 3.49, 20.83], [2.65, 6.09, 20.85], [-5.75, 9.58, 22.97], [-3.26, 10.47, 23.0], [-5.83, 6.98, 23.0], [-0.98, 6.13, 23.02], [2.76, 6.13, 25.09], [-6.71, 10.48, 25.3], [-2.16, 6.99, 25.17], [0.24, 2.69, 25.14], [-1.02, 6.15, 27.35], [-5.96, 6.56, 27.27], [-3.19, 10.58, 27.25], [-5.49, 9.29, 27.29], [-0.04, 2.37, 29.42], [4.12, 6.9, 29.25], [-6.91, 9.94, 29.29], [2.0, 5.45, 29.5], [-4.61, 6.18, 7.34], [-4.99, 3.94, 8.52], [4.67, 7.22, 8.47], [-2.16, 9.67, 7.89], [-8.17, 6.19, 10.02], [1.83, 6.79, 9.72], [-1.11, 3.61, 10.02], [1.66, 9.51, 10.1], [-2.08, 9.63, 12.15], [5.12, 6.99, 12.17], [0.38, 10.44, 12.17], [-4.67, 6.07, 12.16], [1.56, 9.58, 14.31], [-1.09, 3.49, 14.33], [1.48, 6.98, 14.33], [-8.29, 6.13, 14.35], [-4.63, 6.13, 16.47], [0.39, 10.47, 16.5], [5.14, 6.98, 16.5], [-2.09, 9.58, 16.52], [-3.18, 13.07, 18.64], [1.48, 6.98, 18.66], [-1.09, 3.49, 18.66], [-3.54, 2.64, 18.69], [-2.06, 9.62, 20.81], [-0.0, 0.0, 20.83], [0.39, 10.47, 20.83], [-4.66, 6.09, 20.85], [1.56, 9.58, 22.97], [-1.09, 3.49, 23.0], [1.48, 6.98, 23.0], [-8.29, 6.13, 23.02], [-4.6, 6.07, 25.09], [0.46, 10.41, 25.23], [0.04, 0.09, 25.14], [-2.04, 9.6, 25.15], [-3.41, 13.15, 27.41], [1.59, 6.83, 27.32], [-0.96, 3.55, 27.26], [-3.36, 2.5, 27.31], [-1.79, 10.07, 29.4], [-2.32, 7.52, 29.3], [-4.36, 3.72, 29.3], [-4.63, 6.27, 29.49], [-4.17, 9.26, 48.66], [-2.72, 8.2, 48.17], [-5.8, 8.66, 48.1], [-5.99, 10.6, 47.76], [-5.61, 8.52, 46.28], [-4.17, 7.46, 45.81], [-5.7, 10.38, 45.84], [2.01, 2.91, 45.34], [-5.34, 10.12, 44.0], [-3.89, 9.05, 43.49], [-7.12, 9.63, 43.49], [-2.45, 7.99, 42.98], [-6.73, 9.36, 41.66], [-5.3, 8.3, 41.15], [-2.07, 7.71, 41.15], [-3.86, 7.23, 40.63], [-6.43, 10.93, 39.32], [-4.99, 9.86, 38.8], [-3.48, 6.95, 38.8], [-3.55, 8.8, 38.29], [-3.09, 6.68, 36.97], [-6.4, 9.11, 36.45], [-3.17, 8.52, 36.46], [-4.96, 8.03, 35.95], [-2.82, 8.25, 34.62], [-6.12, 10.7, 34.15], [-4.6, 7.76, 34.1], [-4.7, 9.62, 33.67], [-4.24, 7.56, 32.24], [-2.73, 6.45, 31.75], [-4.4, 9.44, 31.87], [-6.06, 8.88, 31.15], [0.58, 5.77, 48.66], [2.02, 4.7, 48.17], [-1.06, 5.17, 48.1], [-1.25, 7.11, 47.76], [-0.87, 5.03, 46.28], [0.58, 3.97, 45.81], [-0.95, 6.89, 45.84], [-2.73, 6.4, 45.34], [-0.59, 6.63, 44.0], [0.86, 5.56, 43.49], [-2.37, 6.14, 43.49], [2.29, 4.5, 42.98], [-1.99, 5.87, 41.66], [-0.55, 4.8, 41.15], [2.68, 4.22, 41.15], [0.89, 3.74, 40.63], [-1.68, 7.44, 39.32], [-0.25, 6.37, 38.8], [1.27, 3.46, 38.8], [1.19, 5.31, 38.29], [1.65, 3.19, 36.97], [-1.65, 5.62, 36.45], [1.57, 5.03, 36.46], [-0.22, 4.55, 35.94], [1.93, 4.77, 34.63], [-1.37, 7.2, 34.1], [0.15, 4.3, 34.09], [0.08, 6.14, 33.62], [0.53, 4.02, 32.26], [2.0, 2.9, 31.97], [0.41, 5.93, 31.73], [-1.28, 5.36, 31.24], [-2.46, 11.58, 48.66], [-1.01, 10.52, 48.17], [-4.09, 10.99, 48.1], [-4.28, 12.92, 47.76], [-3.9, 10.85, 46.28], [-2.45, 9.79, 45.81], [-3.99, 12.71, 45.84], [3.73, 5.24, 45.34], [-3.62, 12.44, 44.0], [-2.18, 11.38, 43.49], [-5.41, 11.96, 43.49], [-0.74, 10.31, 42.98], [-5.02, 11.69, 41.66], [-3.58, 10.62, 41.15], [-0.36, 10.04, 41.15], [-2.15, 9.55, 40.63], [-4.72, 13.26, 39.32], [-3.28, 12.19, 38.8], [-1.76, 9.28, 38.8], [-1.84, 11.12, 38.29], [-1.38, 9.01, 36.97], [-4.68, 11.43, 36.45], [-1.46, 10.85, 36.46], [-3.25, 10.37, 35.96], [-1.11, 10.58, 34.63], [-4.41, 13.02, 34.1], [-2.88, 10.1, 34.12], [-2.97, 11.94, 33.63], [-2.56, 9.81, 32.29], [-1.09, 8.72, 31.76], [-2.7, 11.71, 31.77], [-4.37, 11.15, 31.26], [2.29, 8.09, 48.66], [3.73, 7.03, 48.17], [0.66, 7.5, 48.1], [0.46, 9.43, 47.76], [0.84, 7.36, 46.28], [2.29, 6.3, 45.81], [0.76, 9.22, 45.84], [-1.02, 8.73, 45.34], [1.12, 8.95, 44.0], [2.57, 7.89, 43.49], [-0.66, 8.47, 43.49], [4.01, 6.82, 42.98], [-0.28, 8.2, 41.66], [1.16, 7.13, 41.15], [4.39, 6.55, 41.15], [2.6, 6.06, 40.63], [0.03, 9.77, 39.32], [1.47, 8.7, 38.8], [2.98, 5.79, 38.8], [2.9, 7.63, 38.29], [3.37, 5.52, 36.97], [0.06, 7.94, 36.45], [3.29, 7.36, 36.46], [1.5, 6.88, 35.95], [3.65, 7.1, 34.62], [0.33, 9.54, 34.16], [1.86, 6.62, 34.12], [1.78, 8.5, 33.67], [2.25, 6.41, 32.31], [3.71, 5.33, 31.72], [2.04, 8.26, 31.86], [0.41, 7.72, 31.27], [-5.88, 6.93, 48.66], [-4.44, 5.87, 48.17], [-7.51, 6.34, 48.1], [-7.71, 8.27, 47.76], [-7.32, 6.2, 46.28], [-5.88, 5.14, 45.81], [-7.41, 8.05, 45.84], [0.3, 0.59, 45.34], [-7.05, 7.79, 44.0], [-5.6, 6.73, 43.49], [-8.83, 7.31, 43.49], [-4.16, 5.66, 42.98], [-8.44, 7.03, 41.66], [-7.01, 5.97, 41.15], [-3.78, 5.38, 41.15], [-5.57, 4.9, 40.63], [-8.14, 8.6, 39.32], [-6.7, 7.54, 38.8], [-5.19, 4.63, 38.8], [-5.26, 6.47, 38.29], [-4.8, 4.35, 36.97], [-8.11, 6.78, 36.45], [-4.88, 6.2, 36.46], [-6.67, 5.72, 35.94], [-4.52, 5.92, 34.61], [-7.83, 8.34, 34.09], [-6.33, 5.45, 34.1], [-6.38, 7.29, 33.57], [-5.97, 5.13, 32.26], [-4.45, 4.08, 31.97], [-6.05, 7.0, 31.68], [-7.77, 6.49, 31.24], [-1.14, 3.44, 48.66], [0.31, 2.38, 48.17], [-2.77, 2.85, 48.1], [-2.96, 4.78, 47.76], [-2.58, 2.71, 46.28], [-1.13, 1.65, 45.81], [-2.67, 4.56, 45.84], [-4.44, 4.08, 45.34], [-2.3, 4.3, 44.0], [-0.86, 3.24, 43.49], [-4.09, 3.82, 43.49], [0.58, 2.17, 42.98], [-3.7, 3.54, 41.66], [-2.26, 2.48, 41.15], [0.96, 1.89, 41.15], [-0.83, 1.41, 40.63], [-3.4, 5.11, 39.32], [-1.96, 4.05, 38.8], [-0.44, 1.14, 38.8], [-0.52, 2.98, 38.29], [-0.06, 0.86, 36.97], [-3.37, 3.29, 36.45], [-0.14, 2.71, 36.46], [-1.92, 2.23, 35.95], [0.23, 2.44, 34.61], [-3.07, 4.88, 34.1], [-1.55, 1.96, 34.1], [-1.64, 3.8, 33.59], [-1.24, 1.69, 32.22], [0.24, 0.57, 31.72], [-1.29, 3.59, 31.72], [-3.06, 3.04, 31.17]], "relaxed_positions_A": [[2.7, 6.18, 7.34], [2.33, 3.94, 8.52], [-2.65, 7.22, 8.47], [0.02, 2.69, 7.89], [-0.86, 6.19, 10.02], [-5.49, 6.79, 9.72], [-3.28, 10.59, 10.02], [-5.66, 9.51, 10.1], [0.09, 2.65, 12.15], [-2.19, 6.99, 12.17], [-6.93, 10.44, 12.17], [2.64, 6.07, 12.16], [-5.75, 9.58, 14.31], [-3.26, 10.47, 14.33], [-5.83, 6.98, 14.33], [-0.98, 6.13, 14.35], [2.68, 6.13, 16.47], [2.57, 3.49, 16.5], [-2.18, 6.98, 16.5], [0.08, 2.6, 16.52], [-1.0, 6.09, 18.64], [-5.83, 6.98, 18.66], [-3.26, 10.47, 18.66], [-5.72, 9.62, 18.69], [0.11, 2.64, 20.81], [-2.18, 6.98, 20.83], [2.57, 3.49, 20.83], [2.65, 6.09, 20.85], [-5.75, 9.58, 22.97], [-3.26, 10.47, 23.0], [-5.83, 6.98, 23.0], [-0.98, 6.13, 23.02], [2.75, 6.11, 25.08], [-6.73, 10.47, 25.31], [-2.17, 6.99, 25.17], [0.22, 2.68, 25.13], [-1.01, 6.15, 27.33], [-5.98, 6.61, 27.25], [-3.18, 10.56, 27.27], [-5.5, 9.32, 27.31], [-0.02, 2.36, 29.41], [4.17, 6.87, 29.27], [-6.9, 9.97, 29.35], [2.01, 5.49, 29.47], [-4.61, 6.18, 7.34], [-4.99, 3.94, 8.52], [4.67, 7.22, 8.47], [-2.16, 9.67, 7.89], [-8.17, 6.19, 10.02], [1.83, 6.79, 9.72], [-1.11, 3.61, 10.02], [1.66, 9.51, 10.1], [-2.08, 9.63, 12.15], [5.12, 6.99, 12.17], [0.38, 10.44, 12.17], [-4.67, 6.07, 12.16], [1.56, 9.58, 14.31], [-1.09, 3.49, 14.33], [1.48, 6.98, 14.33], [-8.29, 6.13, 14.35], [-4.63, 6.13, 16.47], [0.39, 10.47, 16.5], [5.14, 6.98, 16.5], [-2.09, 9.58, 16.52], [-3.18, 13.07, 18.64], [1.48, 6.98, 18.66], [-1.09, 3.49, 18.66], [-3.54, 2.64, 18.69], [-2.06, 9.62, 20.81], [0.0, 0.0, 20.83], [0.39, 10.47, 20.83], [-4.66, 6.09, 20.85], [1.56, 9.58, 22.97], [-1.09, 3.49, 23.0], [1.48, 6.98, 23.0], [-8.29, 6.13, 23.02], [-4.61, 6.07, 25.09], [0.46, 10.42, 25.24], [0.04, 0.08, 25.15], [-2.04, 9.59, 25.14], [-3.4, 13.14, 27.41], [1.59, 6.85, 27.29], [-0.96, 3.54, 27.28], [-3.37, 2.52, 27.32], [-1.79, 9.98, 29.39], [-2.31, 7.43, 29.31], [-4.37, 3.7, 29.34], [-4.65, 6.26, 29.46], [-4.18, 9.26, 48.66], [-2.74, 8.2, 48.18], [-5.81, 8.67, 48.11], [-6.01, 10.61, 47.77], [-5.63, 8.53, 46.28], [-4.18, 7.47, 45.82], [-5.71, 10.39, 45.85], [2.0, 2.92, 45.35], [-5.35, 10.12, 44.0], [-3.9, 9.06, 43.5], [-7.13, 9.64, 43.5], [-2.46, 7.99, 42.98], [-6.75, 9.37, 41.67], [-5.31, 8.3, 41.15], [-2.08, 7.72, 41.15], [-3.87, 7.24, 40.64], [-6.44, 10.94, 39.32], [-5.0, 9.87, 38.81], [-3.49, 6.96, 38.81], [-3.57, 8.8, 38.29], [-3.1, 6.69, 36.98], [-6.41, 9.11, 36.46], [-3.18, 8.53, 36.46], [-4.97, 8.04, 35.95], [-2.82, 8.25, 34.63], [-6.12, 10.7, 34.16], [-4.6, 7.76, 34.11], [-4.7, 9.62, 33.67], [-4.23, 7.55, 32.25], [-2.72, 6.45, 31.79], [-4.38, 9.43, 31.87], [-6.05, 8.88, 31.15], [0.56, 5.77, 48.66], [2.01, 4.71, 48.18], [-1.07, 5.18, 48.11], [-1.26, 7.12, 47.77], [-0.88, 5.04, 46.28], [0.56, 3.98, 45.82], [-0.97, 6.9, 45.85], [-2.74, 6.41, 45.35], [-0.61, 6.63, 44.0], [0.84, 5.57, 43.5], [-2.39, 6.15, 43.5], [2.28, 4.5, 42.98], [-2.0, 5.88, 41.67], [-0.56, 4.81, 41.15], [2.66, 4.23, 41.15], [0.87, 3.74, 40.64], [-1.7, 7.45, 39.32], [-0.26, 6.38, 38.81], [1.25, 3.47, 38.81], [1.18, 5.31, 38.29], [1.64, 3.2, 36.98], [-1.67, 5.62, 36.46], [1.56, 5.04, 36.46], [-0.23, 4.56, 35.94], [1.93, 4.77, 34.63], [-1.38, 7.2, 34.1], [0.14, 4.3, 34.1], [0.08, 6.14, 33.62], [0.54, 4.02, 32.27], [2.02, 2.9, 31.98], [0.4, 5.94, 31.75], [-1.28, 5.36, 31.24], [-2.47, 11.59, 48.66], [-1.03, 10.53, 48.18], [-4.1, 11.0, 48.11], [-4.3, 12.93, 47.77], [-3.91, 10.86, 46.28], [-2.47, 9.8, 45.82], [-4.0, 12.71, 45.85], [3.71, 5.25, 45.35], [-3.64, 12.45, 44.0], [-2.19, 11.39, 43.5], [-5.42, 11.97, 43.5], [-0.75, 10.32, 42.98], [-5.03, 11.7, 41.67], [-3.6, 10.63, 41.15], [-0.37, 10.05, 41.15], [-2.16, 9.56, 40.64], [-4.73, 13.26, 39.32], [-3.29, 12.2, 38.81], [-1.78, 9.29, 38.81], [-1.85, 11.13, 38.29], [-1.39, 9.02, 36.98], [-4.7, 11.44, 36.46], [-1.47, 10.86, 36.46], [-3.26, 10.37, 35.96], [-1.11, 10.59, 34.63], [-4.42, 13.02, 34.11], [-2.88, 10.1, 34.13], [-2.98, 11.95, 33.64], [-2.55, 9.82, 32.3], [-1.07, 8.72, 31.8], [-2.71, 11.72, 31.8], [-4.36, 11.14, 31.26], [2.28, 8.1, 48.66], [3.72, 7.04, 48.18], [0.64, 7.51, 48.11], [0.45, 9.44, 47.77], [0.83, 7.37, 46.28], [2.28, 6.31, 45.82], [0.75, 9.22, 45.85], [-1.03, 8.74, 45.35], [1.11, 8.96, 44.0], [2.55, 7.9, 43.5], [-0.67, 8.48, 43.5], [3.99, 6.83, 42.98], [-0.29, 8.21, 41.67], [1.15, 7.14, 41.15], [4.37, 6.56, 41.15], [2.58, 6.07, 40.64], [0.02, 9.77, 39.32], [1.45, 8.71, 38.81], [2.97, 5.8, 38.81], [2.89, 7.64, 38.29], [3.35, 5.53, 36.98], [0.05, 7.95, 36.46], [3.27, 7.37, 36.46], [1.49, 6.89, 35.96], [3.64, 7.11, 34.63], [0.33, 9.53, 34.16], [1.86, 6.62, 34.13], [1.78, 8.5, 33.67], [2.24, 6.39, 32.32], [3.71, 5.3, 31.76], [2.05, 8.25, 31.87], [0.42, 7.72, 31.28], [-5.89, 6.94, 48.66], [-4.45, 5.88, 48.18], [-7.53, 6.34, 48.11], [-7.72, 8.28, 47.77], [-7.34, 6.2, 46.28], [-5.89, 5.14, 45.82], [-7.42, 8.06, 45.85], [0.29, 0.59, 45.35], [-7.06, 7.8, 44.0], [-5.61, 6.73, 43.5], [-8.84, 7.31, 43.5], [-4.18, 5.67, 42.98], [-8.46, 7.04, 41.67], [-7.02, 5.98, 41.15], [-3.79, 5.39, 41.15], [-5.58, 4.91, 40.64], [-8.15, 8.61, 39.32], [-6.72, 7.55, 38.81], [-5.2, 4.63, 38.81], [-5.28, 6.48, 38.29], [-4.82, 4.36, 36.98], [-8.12, 6.79, 36.46], [-4.9, 6.2, 36.46], [-6.68, 5.73, 35.94], [-4.53, 5.93, 34.61], [-7.83, 8.34, 34.11], [-6.33, 5.45, 34.1], [-6.38, 7.3, 33.57], [-5.96, 5.13, 32.27], [-4.45, 4.05, 31.98], [-6.05, 7.0, 31.7], [-7.76, 6.49, 31.25], [-1.15, 3.45, 48.66], [0.29, 2.39, 48.18], [-2.78, 2.85, 48.11], [-2.98, 4.79, 47.77], [-2.59, 2.71, 46.28], [-1.15, 1.65, 45.82], [-2.68, 4.57, 45.85], [-4.45, 4.08, 45.35], [-2.32, 4.31, 44.0], [-0.87, 3.24, 43.5], [-4.1, 3.82, 43.5], [0.57, 2.18, 42.98], [-3.71, 3.55, 41.67], [-2.28, 2.49, 41.15], [0.95, 1.9, 41.15], [-0.84, 1.42, 40.64], [-3.41, 5.12, 39.32], [-1.97, 4.05, 38.81], [-0.46, 1.14, 38.81], [-0.53, 2.99, 38.29], [-0.07, 0.87, 36.98], [-3.38, 3.3, 36.46], [-0.15, 2.71, 36.46], [-1.93, 2.24, 35.95], [0.22, 2.44, 34.61], [-3.07, 4.88, 34.12], [-1.55, 1.97, 34.11], [-1.64, 3.8, 33.59], [-1.24, 1.69, 32.23], [0.25, 0.56, 31.75], [-1.29, 3.59, 31.74], [-3.05, 3.03, 31.16]], "largest_force_eV_per_A": 0.067}, "run_times": ["structure search with the learned potential PET-MAD and D3 (280 atoms): 668 s on 16 vCPUs (AMD EPYC).", "r²SCAN+rVV10 potentials and edges of a bulk crystal in our DFT code, 2 runs (4 to 8 atoms): 5 to 7 s each on 16 vCPUs (AMD EPYC).", "HSE06 band edges of a bulk crystal in our DFT code, 2 runs (4 to 8 atoms): 6 to 14 s each on 16 vCPUs (AMD EPYC).", "r²SCAN+rVV10 relaxation of a slab in our DFT code, 3 runs (88 to 280 atoms): 149 to 774 s each on 16 vCPUs (AMD EPYC, Intel Xeon).", "r²SCAN+rVV10 single point of a slab in our DFT code (280 atoms): 401 s on 60 vCPUs (Intel Xeon).", "r²SCAN+rVV10 single point of a slab in our DFT code, 2 runs (88 to 192 atoms): 150 to 170 s each on 16 vCPUs (AMD EPYC, Intel Xeon)."]}